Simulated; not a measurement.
{"material": "P6₂22 NbSi₂(0001) on P6₃/mmc MoTe₂(0001)", "family": "metals on semiconductors and insulators", "design": {"substrate": "MoTe2", "film": "NbSi2", "fit": 1}, "method": "One abrupt interface between two stoichiometric slabs in vacuum, at 0 K, with the film strained to the substrate. Indices are on the axes of each space group's standard setting. Each crystal was relaxed beforehand in r²SCAN+rVV10 in VASP. The learned potential PET-MAD ranked its faces and endings, and with D3 chose the arrangement, and but for magnetic metals and some other magnets set the film's thinning and inner displacements and each slab's far face, which DFT holds as they are. r²SCAN+rVV10 in our DFT code (PAW, 480 eV, dipole correction) relaxed up to 6 Å on each side of the interface, and the same atoms of each slab alone, for up to three pairs of endings. The values are those of the pair with the highest work of separation less the cost of its two cuts, which is the potential's less what the bare slabs gain in DFT. Band edges are those of the unstrained bulk crystals in HSE06, plus any spin–orbit shift from r²SCAN in VASP, lined up by the atoms' potentials in each slab's middle, and followed to the interface along any field there.", "check_against_measurements": {"summary": "The barriers were compared with published measurements on 249 pairs, whatever face was measured and with a pair's two barriers related by its measured gap, and were 0.45 eV off for electrons and 0.53 for holes (root mean square), with the largest misses on wide gaps. Their differences between two substrates under one metal beat predicting none, though for electrons only narrowly without the gaps of over 5 eV, but those between two metals on one substrate didn't: they were 0.44 eV off against 0.38, though 70% of those measured at 0.2 eV or more had the right sign. The works were compared with those of 62 pairs, mostly from liquid drops on ceramics or glass and then raised by 28% (the median by which the solid metals' calculated surface energies exceed their liquids' measured surface tensions), and were 0.76 J/m² too high on average, most of all on nitrides, SiC and diamond, and their differences were worse than predicting none (1.04 against 0.54 J/m²). The dipole is unchecked. Where two metals' barriers were calculated to differ by 0.65 eV or more, the measured difference was typically a third of that, so a ranking of metals is the calculation's, and may not hold in real contacts. The 25 electron barriers that were calculated at 0.6 eV or less, with 1.5 eV or more for holes, were 0.5 eV too low on average. About a fifth of the library was added after this comparison: most of its magnets, ordered alloys and semimetals, every crystal of over 24 atoms, and those with Pr, Nd or a noble gas. Eleven electron barriers with those metals, seven of them Cr's, were then 0.77 eV off, or 0.43 without Cr on BN, which was 2.2 eV too low. Three more were stopped unfinished.", "properties": {"electron barrier": {"bar": "missed, with an error in a change of substrate of 0.63 eV, against a bar of 0.40 and 1.31 for predicting no change", "least_change_taken_as_resolved": "0.65 eV"}, "hole barrier": {"bar": "missed, with an error in a change of substrate of 0.80 eV, against a bar of 0.40 and 1.71 for predicting no change", "least_change_taken_as_resolved": "0.8 eV"}}, "failed": {"a barrier's change between two metals on one substrate": "an error of 0.44 eV, against a bar of 0.40 and 0.38 for predicting no change", "work of separation": "an error in a change of 1.04 J/m², against a bar of 0.45 and 0.54 for predicting no change"}}, "known_limit": "Against measurements of liquid metals on crystals with a gap, this method's works of separation did worse than predicting no change. They are those of ideal, clean faces, and can be many times the measured ones, above all on diamond, SiC and nitrides.", "warnings": ["Nothing tests how far the two crystals would react in time, or whether this interface could be grown. Other faces, endings or oxygen contents can give very different values."], "substrate": {"formula": "MoTe2", "space_group": "P6_3/mmc", "lattice_lengths_A": [3.546, 3.546, 14.239], "face": "(0001)", "cells_in_the_ending": 1, "outer_planes_before_relaxing": "Te, Mo at 1.8 Å", "on_the_relaxed_bare_face": "each element's outermost atom lies at a depth of 0.0 Å for Te and 1.8 Å for Mo", "hse06_gap_eV": 1.21, "r2scan_rvv10_gap_without_spin_orbit_coupling_eV": 0.9, "spin_orbit_coupling_included": true, "bare_ionisation_energy_eV": 5.14, "bare_electron_affinity_eV": 3.93}, "film": {"formula": "NbSi2", "space_group": "P6_222", "lattice_lengths_A": [4.785, 4.785, 6.576], "face": "(0001)", "cells_in_the_ending": 1, "outer_planes_before_relaxing": "NbSi₂, NbSi₂ at 2.2 Å", "on_the_relaxed_bare_face": "each element's outermost atom lies at a depth of 0.0 Å for Si and 0.1 Å for Nb", "note": "The lattice lengths are the unstrained crystal's, and the bare levels the strained film's.", "bare_work_function_eV": 3.99}, "fit": "4 cells of NbSi₂(0001) on 7 of MoTe₂(0001), with [11-20] along [5-4-10], in 76.2 Å² and 156 atoms; the film is strained by −2.0% and −2.0% in the plane and +0.9% along its normal", "values": {"electron_barrier_eV": 0.25, "hole_barrier_eV": 0.96, "work_of_separation_J_per_m2": 0.77, "shortest_distance_across_A": 2.87, "interface_dipole_eV": -0.18}, "standard_errors": {}, "definitions": {"electron_barrier_eV": "The substrate's conduction edge less the Fermi level.", "hole_barrier_eV": "The Fermi level less the substrate's valence edge.", "work_of_separation_J_per_m2": "The energy to part the interface into two relaxed slabs, with the film still strained.", "shortest_distance_across_A": "The shortest distance between an atom of the substrate and one of the film.", "interface_dipole_eV": "How far joining raises the film's levels against the substrate's, from where a common vacuum level puts them."}, "search": ["the learned potential PET-MAD, with D3's dispersion, relaxed 32 placings, and has a work of separation of 1.16 J/m² for this one", "MoTe₂ ends, before relaxing and in one cell of its face, in Te, Mo at 1.8 Å", "NbSi₂ ends, before relaxing and in one cell of its face, in NbSi₂, NbSi₂ at 2.2 Å", "NbSi₂ is chiral, and the search may have laid it in either hand"], "other_endings": [], "bonding": "shortest distance across 2.87 Å (Si–Te, the film's atom first); contacts within 1.17 times their covalent radii and 0.7 Å of both atoms' shortest: Si–Te 1.3 per nm² at 2.87 Å, Nb–Te 5.2 per nm² at 2.96–3.44 Å", "structure": {"cell_A": [[-1.773, 9.212, 0.0], [-7.092, -6.142, 0.0], [0.0, 0.0, 51.84]], "symbols": "Te Mo Te Te Mo Te Te Mo Te Te Mo Te Te Mo Te Te Mo Te Te Mo Te Te Mo Te Te Mo Te Te Mo Te Te Mo Te Te Mo Te Te Mo Te Te Mo Te Te Mo Te Te Mo Te Te Mo Te Te Mo Te Te Mo Te Te Mo Te Te Mo Te Te Mo Te Te Mo Te Te Mo Te Te Mo Te Te Mo Te Te Mo Te Te Mo Te Nb Si Si Nb Si Si Nb Si Si Nb Si Si Nb Si Si Nb Si Si Nb Si Si Nb Si Si Nb Si Si Nb Si Si Nb Si Si Nb Si Si Nb Si Si Nb Si Si Nb Si Si Nb Si Si Nb Si Si Nb Si Si Nb Si Si Nb Si Si Nb Si Si Nb Si Si Nb Si Si Nb Si Si", "substrate_atoms": 84, "positions_from_the_learned_potential_A": [[-3.55, -2.05, 6.55], [-5.33, -1.02, 8.34], [-3.55, -2.05, 10.14], [-5.32, -1.02, 13.61], [-3.55, -2.05, 15.41], [-5.32, -1.02, 17.2], [-3.55, -2.05, 20.73], [-5.32, -1.02, 22.53], [-3.55, -2.05, 24.32], [-5.34, -1.1, 27.85], [-3.53, -2.09, 29.6], [-5.32, -1.17, 31.49], [-5.32, 1.02, 6.55], [-7.1, 2.05, 8.34], [-5.32, 1.02, 10.14], [-7.09, 2.05, 13.61], [-5.32, 1.02, 15.41], [-7.09, 2.05, 17.2], [-5.32, 1.02, 20.73], [-7.09, 2.05, 22.53], [-5.32, 1.02, 24.32], [-7.05, 1.96, 27.85], [-5.28, 0.91, 29.66], [-6.99, 2.04, 31.46], [-1.78, 1.02, 6.55], [-3.55, 2.05, 8.34], [-1.78, 1.02, 10.14], [-3.55, 2.05, 13.61], [-1.77, 1.02, 15.41], [-3.55, 2.05, 17.2], [-1.77, 1.02, 20.73], [-3.55, 2.05, 22.53], [-1.77, 1.02, 24.32], [-3.57, 1.97, 27.8], [-1.76, 0.96, 29.53], [-3.48, 1.98, 31.36], [-3.55, 4.09, 6.55], [-5.33, 5.12, 8.34], [-3.55, 4.09, 10.14], [-5.32, 5.12, 13.61], [-3.55, 4.09, 15.41], [-5.32, 5.12, 17.2], [-3.55, 4.09, 20.73], [-5.32, 5.12, 22.53], [-3.55, 4.09, 24.32], [-5.3, 5.07, 27.81], [-3.52, 4.03, 29.59], [-5.32, 5.06, 31.33], [-7.1, 4.09, 6.55], [-7.1, -4.09, 8.34], [-7.1, 4.09, 10.14], [-7.09, -4.09, 13.61], [-7.09, 4.09, 15.41], [-7.09, -4.09, 17.2], [-7.09, 4.09, 20.73], [-7.09, -4.09, 22.53], [-7.09, 4.09, 24.32], [-7.08, -4.11, 27.79], [-7.09, 4.04, 29.58], [-7.1, -4.19, 31.35], [-7.1, -2.05, 6.55], [-1.78, 5.12, 8.34], [-7.1, -2.05, 10.14], [-1.77, 5.12, 13.61], [-7.09, -2.05, 15.41], [-1.77, 5.12, 17.2], [-7.09, -2.05, 20.73], [-1.77, 5.12, 22.53], [-7.09, -2.05, 24.32], [-1.76, 5.1, 27.85], [-7.13, -2.09, 29.66], [-1.85, 5.11, 31.48], [-1.78, 7.17, 6.55], [-1.78, -1.02, 8.34], [-1.78, 7.16, 10.14], [-1.77, -1.02, 13.61], [-1.77, 7.17, 15.41], [-1.77, -1.02, 17.2], [-1.77, 7.17, 20.73], [-1.77, -1.02, 22.53], [-1.77, 7.17, 24.32], [-1.73, -1.1, 27.8], [-1.73, 7.15, 29.66], [-1.77, -1.04, 31.38], [-7.99, 0.96, 45.24], [-6.23, -1.12, 45.29], [-5.33, 1.52, 45.29], [-5.78, 0.2, 43.06], [-7.59, 2.28, 43.08], [-3.96, -1.89, 43.08], [-5.33, -2.11, 40.88], [-7.13, -0.12, 40.87], [-4.42, 0.5, 40.88], [-7.99, 0.96, 38.67], [-6.28, -1.11, 38.69], [-5.27, 1.49, 38.7], [-5.77, 0.2, 36.53], [-7.58, 2.3, 36.45], [-3.99, -1.9, 36.47], [-5.33, -2.04, 34.26], [-7.13, -0.05, 34.32], [-4.42, 0.5, 34.33], [-3.56, -0.58, 45.24], [-3.57, 6.55, 45.29], [-0.9, -0.02, 45.29], [-3.12, 7.87, 43.06], [-3.16, 0.75, 43.08], [-1.3, 5.78, 43.08], [-2.67, 5.57, 40.88], [-2.7, -1.65, 40.87], [-1.76, 8.18, 40.88], [-3.56, -0.57, 38.67], [-3.62, 6.57, 38.68], [-0.84, -0.04, 38.68], [-3.12, 7.87, 36.5], [-3.13, 0.76, 36.45], [-1.32, 5.78, 36.46], [-2.62, 5.53, 34.26], [-2.72, -1.64, 34.32], [-1.77, 8.11, 34.31], [-4.45, 4.03, 45.24], [-2.68, 1.95, 45.29], [-1.79, 4.59, 45.29], [-2.23, 3.27, 43.06], [-4.05, 5.36, 43.08], [-0.42, 1.18, 43.08], [-1.79, 0.96, 40.88], [-3.59, 2.96, 40.87], [-0.87, 3.57, 40.88], [-4.45, 4.03, 38.68], [-2.73, 1.97, 38.68], [-1.72, 4.56, 38.69], [-2.23, 3.27, 36.52], [-4.02, 5.35, 36.45], [-0.44, 1.17, 36.44], [-1.79, 0.97, 34.25], [-3.64, 3.03, 34.32], [-0.84, 3.49, 34.33], [-7.11, -3.65, 45.24], [-7.11, 3.48, 45.29], [-4.44, -3.09, 45.29], [-6.66, 4.8, 43.06], [-6.71, -2.32, 43.08], [-4.85, 2.71, 43.08], [-6.22, 2.5, 40.88], [-6.25, -4.72, 40.87], [-5.31, 5.11, 40.88], [-7.11, -3.65, 38.67], [-7.17, 3.5, 38.68], [-4.38, -3.12, 38.69], [-6.66, 4.8, 36.51], [-6.68, -2.31, 36.47], [-4.88, 2.71, 36.47], [-6.26, 2.47, 34.25], [-6.24, -4.65, 34.3], [-5.28, 5.07, 34.27]], "relaxed_positions_A": [[-3.55, -2.05, 6.55], [-5.33, -1.02, 8.34], [-3.55, -2.05, 10.14], [-5.32, -1.02, 13.61], [-3.55, -2.05, 15.41], [-5.32, -1.02, 17.2], [-3.55, -2.05, 20.73], [-5.32, -1.02, 22.53], [-3.55, -2.05, 24.32], [-5.33, -1.04, 27.81], [-3.53, -2.01, 29.58], [-5.31, -1.11, 31.45], [-5.32, 1.02, 6.55], [-7.1, 2.05, 8.34], [-5.32, 1.02, 10.14], [-7.09, 2.05, 13.61], [-5.32, 1.02, 15.41], [-7.09, 2.05, 17.2], [-5.32, 1.02, 20.73], [-7.09, 2.05, 22.53], [-5.32, 1.02, 24.32], [-7.07, 2.03, 27.82], [-5.31, 0.98, 29.62], [-6.99, 2.1, 31.44], [-1.78, 1.02, 6.55], [-3.55, 2.05, 8.34], [-1.78, 1.02, 10.14], [-3.55, 2.05, 13.61], [-1.77, 1.02, 15.41], [-3.55, 2.05, 17.2], [-1.77, 1.02, 20.73], [-3.55, 2.05, 22.53], [-1.77, 1.02, 24.32], [-3.58, 2.04, 27.76], [-1.77, 1.04, 29.49], [-3.5, 2.03, 31.33], [-3.55, 4.09, 6.55], [-5.33, 5.12, 8.34], [-3.55, 4.09, 10.14], [-5.32, 5.12, 13.61], [-3.55, 4.09, 15.41], [-5.32, 5.12, 17.2], [-3.55, 4.09, 20.73], [-5.32, 5.12, 22.53], [-3.55, 4.09, 24.32], [-5.3, 5.14, 27.79], [-3.52, 4.09, 29.56], [-5.3, 5.13, 31.29], [-7.1, 4.09, 6.55], [-7.1, -4.09, 8.34], [-7.1, 4.09, 10.14], [-7.09, -4.09, 13.61], [-7.09, 4.09, 15.41], [-7.09, -4.09, 17.2], [-7.09, 4.09, 20.73], [-7.09, -4.09, 22.53], [-7.09, 4.09, 24.32], [-7.07, -4.05, 27.76], [-7.09, 4.1, 29.56], [-7.12, -4.12, 31.33], [-7.1, -2.05, 6.55], [-1.78, 5.12, 8.34], [-7.1, -2.05, 10.14], [-1.77, 5.12, 13.61], [-7.09, -2.05, 15.41], [-1.77, 5.12, 17.2], [-7.09, -2.05, 20.73], [-1.77, 5.12, 22.53], [-7.09, -2.05, 24.32], [-1.76, 5.16, 27.83], [-7.1, -2.03, 29.63], [-1.84, 5.16, 31.44], [-1.78, 7.17, 6.55], [-1.78, -1.02, 8.34], [-1.78, 7.16, 10.14], [-1.77, -1.02, 13.61], [-1.77, 7.17, 15.41], [-1.77, -1.02, 17.2], [-1.77, 7.17, 20.73], [-1.77, -1.02, 22.53], [-1.77, 7.17, 24.32], [-1.73, -1.03, 27.77], [-1.75, 7.21, 29.65], [-1.77, -0.92, 31.37], [-7.99, 0.94, 45.31], [-6.23, -1.14, 45.36], [-5.33, 1.5, 45.36], [-5.78, 0.18, 43.13], [-7.59, 2.27, 43.16], [-3.96, -1.91, 43.15], [-5.33, -2.13, 40.95], [-7.13, -0.13, 40.95], [-4.42, 0.48, 40.95], [-7.99, 0.94, 38.74], [-6.28, -1.11, 38.76], [-5.26, 1.47, 38.76], [-5.77, 0.19, 36.59], [-7.59, 2.29, 36.52], [-3.98, -1.92, 36.52], [-5.28, -2.0, 34.32], [-7.11, -0.06, 34.36], [-4.47, 0.61, 34.38], [-3.56, -0.59, 45.31], [-3.57, 6.53, 45.36], [-0.9, -0.04, 45.36], [-3.12, 7.85, 43.13], [-3.16, 0.73, 43.16], [-1.3, 5.76, 43.15], [-2.67, 5.55, 40.95], [-2.7, -1.67, 40.95], [-1.76, 8.16, 40.95], [-3.56, -0.59, 38.73], [-3.62, 6.55, 38.76], [-0.84, -0.06, 38.75], [-3.12, 7.83, 36.58], [-3.11, 0.74, 36.5], [-1.32, 5.74, 36.52], [-2.6, 5.42, 34.29], [-2.62, -1.83, 34.34], [-1.82, 7.96, 34.37], [-4.45, 4.01, 45.31], [-2.68, 1.93, 45.36], [-1.78, 4.57, 45.36], [-2.23, 3.25, 43.13], [-4.05, 5.34, 43.16], [-0.42, 1.16, 43.15], [-1.79, 0.94, 40.95], [-3.59, 2.94, 40.95], [-0.87, 3.55, 40.95], [-4.44, 4.01, 38.75], [-2.73, 1.96, 38.75], [-1.73, 4.53, 38.75], [-2.22, 3.23, 36.56], [-4.02, 5.33, 36.51], [-0.43, 1.14, 36.47], [-1.8, 0.95, 34.26], [-3.71, 2.99, 34.37], [-0.78, 3.44, 34.37], [-7.11, -3.67, 45.31], [-7.11, 3.46, 45.36], [-4.44, -3.11, 45.36], [-6.66, 4.78, 43.13], [-6.7, -2.34, 43.16], [-4.85, 2.69, 43.15], [-6.22, 2.48, 40.95], [-6.24, -4.74, 40.95], [-5.31, 5.09, 40.95], [-7.1, -3.66, 38.73], [-7.16, 3.49, 38.75], [-4.38, -3.14, 38.75], [-6.66, 4.8, 36.55], [-6.65, -2.31, 36.52], [-4.9, 2.69, 36.54], [-6.34, 2.5, 34.31], [-6.17, -4.5, 34.24], [-5.36, 5.03, 34.16]], "largest_force_eV_per_A": 0.072}, "run_times": ["structure search with the learned potential PET-MAD and D3 (156 atoms): 115 s on 16 vCPUs (AMD EPYC).", "r²SCAN+rVV10 potentials and edges of a bulk crystal in our DFT code (6 atoms): 4 s on 16 vCPUs (AMD EPYC).", "HSE06 band edges of a bulk crystal in our DFT code (6 atoms): 31 s on 16 vCPUs (Intel Xeon).", "r²SCAN+rVV10 relaxation of a slab in our DFT code, 3 runs (72 to 156 atoms): 56 to 542 s each on 16 vCPUs (Intel Xeon).", "r²SCAN+rVV10 single point of a slab in our DFT code, 3 runs (72 to 156 atoms): 58 to 762 s each on 16 vCPUs (AMD EPYC, Intel Xeon)."]}